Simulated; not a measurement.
{"series": "The Σ3 (55-1)/(117)[1-10] asymmetric tilt boundary in diamond crystals", "what_changes": "the crystal", "about": "These values are gathered from the members' own records, and the series may have further members that aren't given here. A pair of members is compared in the methods that have both. The methods disagree on it if two put it in opposite orders, each by more than any stated margin, and it's otherwise too close to tell if one is within that margin. Signs are counted likewise. A percentage is null where the mean size is within the margin. Agreement between methods doesn't show that they're right.", "quantities": [{"quantity": "the boundary's energy, in J/m²", "methods_and_checks": ["DFT at 0 K in the DFT code, on the lowest form that a search with potentials found, but for any that was set aside. r²SCAN relaxed it, and HSE06 and PBEsol are single points, scaled to their own bulk volumes. The parted faces keep the boundary's repeat, with no larger reconstruction, and may keep part of the boundary. A larger repeat or a further search may find a weaker cut. Our energies of semiconductors' boundaries have no lab check, as we found no usable measurement in Si or Ge."], "members": [{"member": "C", "r²SCAN": 3.036, "HSE06": 3.174, "PBEsol": 2.923}, {"member": "Ge", "note": "The grains are distorted even in their middles (an atom's neighbours lie up to 0.17 Å from their places), so the two boundaries interact. ", "r²SCAN": 0.462, "HSE06": 0.454, "PBEsol": 0.369}, {"member": "Si", "note": "The grains are distorted even in their middles (an atom's neighbours lie up to 0.15 Å from their places), so the two boundaries interact. ", "r²SCAN": 0.538, "HSE06": 0.543, "PBEsol": 0.427}], "agreement": {"margin": 0.02, "all methods": {"on_each_member's_sign": {"agree": 3, "disagree": 0}, "on_each_pair's_order": {"agree": 3, "disagree": 0}}, "HSE06 against r²SCAN": {"on_each_member's_sign": {"agree": 3, "disagree": 0}, "on_each_pair's_order": {"agree": 3, "disagree": 0}, "mean_difference": 0.045, "mean_absolute_difference_as_percent_of_the_mean_size": 3.7, "mean_absolute_difference_in_changes_between_members_as_percent_of_their_mean_size": 5.7}, "PBEsol against r²SCAN": {"on_each_member's_sign": {"agree": 3, "disagree": 0}, "on_each_pair's_order": {"agree": 3, "disagree": 0}, "mean_difference": -0.106, "mean_absolute_difference_as_percent_of_the_mean_size": 7.9, "mean_absolute_difference_in_changes_between_members_as_percent_of_their_mean_size": 0.8}}}, {"quantity": "the work of separation, in J/m²", "methods_and_checks": ["DFT at 0 K in the DFT code, on the lowest form that a search with potentials found, but for any that was set aside. r²SCAN relaxed it, and HSE06 and PBEsol are single points, scaled to their own bulk volumes. The parted faces keep the boundary's repeat, with no larger reconstruction, and may keep part of the boundary. A larger repeat or a further search may find a weaker cut. Our energies of semiconductors' boundaries have no lab check, as we found no usable measurement in Si or Ge."], "members": [{"member": "C", "r²SCAN": 7.98, "HSE06": 8.78, "PBEsol": 8.71}, {"member": "Ge", "note": "The grains are distorted even in their middles (an atom's neighbours lie up to 0.17 Å from their places), so the two boundaries interact. ", "r²SCAN": 1.81, "HSE06": 1.75, "PBEsol": 1.68}, {"member": "Si", "note": "The grains are distorted even in their middles (an atom's neighbours lie up to 0.15 Å from their places), so the two boundaries interact. ", "r²SCAN": 2.6, "HSE06": 2.6, "PBEsol": 2.46}], "agreement": {"margin": 0.04, "all methods": {"on_each_member's_sign": {"agree": 3, "disagree": 0}, "on_each_pair's_order": {"agree": 3, "disagree": 0}}, "HSE06 against r²SCAN": {"on_each_member's_sign": {"agree": 3, "disagree": 0}, "on_each_pair's_order": {"agree": 3, "disagree": 0}, "mean_difference": 0.247, "mean_absolute_difference_as_percent_of_the_mean_size": 6.9, "mean_absolute_difference_in_changes_between_members_as_percent_of_their_mean_size": 13.9}, "PBEsol against r²SCAN": {"on_each_member's_sign": {"agree": 3, "disagree": 0}, "on_each_pair's_order": {"agree": 3, "disagree": 0}, "mean_difference": 0.153, "mean_absolute_difference_as_percent_of_the_mean_size": 8.1, "mean_absolute_difference_in_changes_between_members_as_percent_of_their_mean_size": 14.1}}}, {"quantity": "the excess volume, in Å³/Å²", "methods_and_checks": ["DFT at 0 K in the DFT code, on the lowest form that a search with potentials found, but for any that was set aside. r²SCAN relaxed it, and HSE06 and PBEsol are single points, scaled to their own bulk volumes. The parted faces keep the boundary's repeat, with no larger reconstruction, and may keep part of the boundary. A larger repeat or a further search may find a weaker cut. Our energies of semiconductors' boundaries have no lab check, as we found no usable measurement in Si or Ge."], "members": [{"member": "C", "r²SCAN": 0.21}, {"member": "Ge", "note": "The grains are distorted even in their middles (an atom's neighbours lie up to 0.17 Å from their places), so the two boundaries interact. ", "r²SCAN": 0.1}, {"member": "Si", "note": "The grains are distorted even in their middles (an atom's neighbours lie up to 0.15 Å from their places), so the two boundaries interact. ", "r²SCAN": 0.07}]}]}